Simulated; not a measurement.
{"series": "Defects on a site of Zn in zinc-blende ZnTe, at the charge 0", "what_changes": "the guest", "about": "These values are gathered from the members' own records, and the series may have further members that aren't given here. A pair of members is compared in the methods that have both. The methods disagree on it if two put it in opposite orders, each by more than any stated margin, and it's otherwise too close to tell if one is within that margin. Signs are counted likewise. A percentage is null where the mean size is within the margin. Agreement between methods doesn't show that they're right.", "quantities": [{"quantity": "the relaxation volume, in Å³", "methods_and_checks": ["Plane-wave PAW DFT, from supercells' stresses, with each method on its own lattice. Against measurements, and as a share of their mean size, HSE06 missed the volumes of 12 dopants in Si, Ge, GaAs and diamond by 20% on average, the pressure shifts of 16 levels in Si, Ge, GaAs and InP by 19%, and the traceless dipoles of 6 defects in Si and diamond by 26%, with every clear sign right. Most of those levels' shifts are largely the band's own. No other host was checked, and so no oxide or nitride."], "members": [{"member": "Bi on a site of Zn", "HSE06": 27.6, "DD-r²SCAN": 28.1, "r²SCAN": 28.3}, {"member": "Co on a site of Zn", "HSE06": -1.5, "DD-r²SCAN": -1.6, "r²SCAN": -3.8}, {"member": "Cr on a site of Zn", "HSE06": 5.6, "DD-r²SCAN": 6.0, "r²SCAN": 4.9}, {"member": "Cu on a site of Zn", "HSE06": -6.8, "DD-r²SCAN": -6.7, "r²SCAN": -7.5}, {"member": "Fe on a site of Zn", "HSE06": 2.2, "DD-r²SCAN": 2.1, "r²SCAN": 0.3}, {"member": "Ge on a site of Zn", "HSE06": 17.4, "DD-r²SCAN": 17.4, "r²SCAN": 17.6}, {"member": "Mn on a site of Zn", "HSE06": 6.9, "DD-r²SCAN": 7.1, "r²SCAN": 6.0}, {"member": "Ni on a site of Zn", "HSE06": -3.6, "DD-r²SCAN": -3.4, "r²SCAN": -5.9}, {"member": "Sb on a site of Zn", "HSE06": 23.6, "DD-r²SCAN": 23.9, "r²SCAN": 24.2}, {"member": "Sc on a site of Zn", "HSE06": 17.1, "DD-r²SCAN": 17.4, "r²SCAN": 17.0}, {"member": "Sn on a site of Zn", "HSE06": 28.7, "DD-r²SCAN": 28.7, "r²SCAN": 28.9}, {"member": "Ti on a site of Zn", "HSE06": 11.1, "DD-r²SCAN": 11.5, "r²SCAN": 10.6}, {"member": "a vacancy of Zn", "HSE06": 1.1, "DD-r²SCAN": 0.1, "r²SCAN": -0.9, "HSEsol": -2.7}, {"member": "vanadium on a site of Zn", "HSE06": 7.3, "DD-r²SCAN": 7.9, "r²SCAN": 6.7}], "agreement": {"margin": 0.7, "all methods": {"on_each_member's_sign": {"agree": 12, "disagree": 1, "too_close_to_tell": 1}, "on_each_pair's_order": {"agree": 88, "disagree": 0, "too_close_to_tell": 3}}, "DD-r²SCAN against HSE06": {"on_each_member's_sign": {"agree": 13, "disagree": 0, "too_close_to_tell": 1}, "on_each_pair's_order": {"agree": 88, "disagree": 0, "too_close_to_tell": 3}, "mean_difference": 0.129, "mean_absolute_difference_as_percent_of_the_mean_size": 2.6, "mean_absolute_difference_in_changes_between_members_as_percent_of_their_mean_size": 3.0}, "r²SCAN against HSE06": {"on_each_member's_sign": {"agree": 12, "disagree": 1, "too_close_to_tell": 1}, "on_each_pair's_order": {"agree": 88, "disagree": 0, "too_close_to_tell": 3}, "mean_difference": -0.736, "mean_absolute_difference_as_percent_of_the_mean_size": 8.5, "mean_absolute_difference_in_changes_between_members_as_percent_of_their_mean_size": 8.9}}}]}